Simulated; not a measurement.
{"property": "how strain changes a point defect's energies", "host": "diamond", "formula": "C", "defect": "Mg on a site of C paired with S on a site of C", "symbol": "Mg_C–S_C", "method": "Plane-wave PAW DFT, in a supercell of 256 sites with one k-point away from Γ, Gaussian smearing of 0.01 eV and no symmetry, at 0 K and without vibrations, dispersion or spin–orbit coupling. Each charge starts from its own lowest site, structure and spin, which a search of many sites, rebonded shapes and random moves had found in r²SCAN and HSE06, without strain and with an older build. Other low shapes or spins were tried again here, and any that came lower was taken. HSE06 relaxed the atoms to 0.005 eV/Å without strain, and to 0.01 at each strain of the series. DD-r²SCAN and r²SCAN each moved the atoms again, without strain. Each method has its own lattice and elastic constants, and its cutoff's middle is 390 eV in HSE06, 450 eV in DD-r²SCAN and 450 eV in r²SCAN. DD-r²SCAN is a dielectric-dependent global hybrid on r²SCAN, whose 17.3% of exact exchange is the inverse of r²SCAN's optical permittivity. G₀W₀ gives only the slope of the host's gap, on r²SCAN's orbitals and lattice and among 6×6×6 k-points. Each relaxed cell was searched for lower electronic states, with an open shell's net spin held. A strained one starts from the unstrained structure and magnetic order, so another form may come lower under strain. Dipoles come from the stress less the perfect supercell's, averaged over the defect's own symmetry. Charged formation energies have Kumagai and Oba's correction, with r²SCAN's static permittivity and its slope in the strain. Their dipoles take the band edge's own slope, in place of the program's estimated offset.", "known_error": "Against measurements, and as a share of their mean size, HSE06 missed the volumes of 12 dopants in Si, Ge, GaAs and diamond by 20% on average, the pressure shifts of 16 levels in Si, Ge, GaAs and InP by 19%, and the traceless dipoles of 6 defects in Si and diamond by 26%, with every clear sign right. Most of those levels' shifts are largely the band's own. No other host was checked, and so no oxide or nitride.", "definitions": "Strain and stress are positive in tension. The conventional cell's a lies along x and its b in the plane of x and y, and tensors are listed as xx, yy, zz, yz, xz and xy. The elastic dipole is minus the formation energy's slope in the strain, with the atoms' chemical potentials fixed. The relaxation volume is that energy's slope in the pressure, where 1 Å³ is 6.24 meV/GPa. It's the crystal's change of volume at a fixed number of sites. An atom's listed neighbours are only its nearest, and may leave out bonds that are over about a tenth longer. A charged defect's values depend on where its electrons go, and have the Fermi level tied to the valence band's top unless they name the conduction band. Where a strain splits either edge, dipoles and slopes take its mean, while the series takes the highest valence state and the lowest conduction one. Under biaxial strain the crystal is a film on the named plane with a free face, and under uniaxial stress a bar along the named direction with free sides, both by linear elasticity. Slopes are for the printed orientation under each equivalent plane or direction. The series takes at each sign the one that lowers the energy most, as if the defect could turn. Each charge is oriented and turned by itself, so the difference of two charges' printed slopes needn't be a level's.", "notes": ["At the charge +2: Another spin lay close in the search, so the spin is uncertain.", "By the search it can also take the charge -2, at which it wasn't strained."], "host_crystal": {"space_group": "Fd-3m", "a_b_c_Å": {"HSE06": [3.545, 3.545, 3.545], "DD-r²SCAN": [3.546, 3.546, 3.546], "r²SCAN": [3.56, 3.56, 3.56]}, "volume_per_atom_Å3": {"HSE06": 5.57, "DD-r²SCAN": 5.57, "r²SCAN": 5.64}, "bulk_modulus_GPa": {"HSE06": 471, "DD-r²SCAN": 471, "r²SCAN": 451}, "elastic_constants_in_HSE06_GPa": {"C11": 1138, "C12": 137, "C44": 609}, "band_gap_eV": {"HSE06": 5.33, "DD-r²SCAN": 5.62, "r²SCAN": 4.36}, "gap_under_pressure_meV_per_GPa": {"HSE06": 5.3, "DD-r²SCAN": 5.4, "r²SCAN": 5.1, "G₀W₀": 6.2}, "dipole_to_add_per_unit_charge_for_the_conduction_band_in_HSE06_eV": [2.5, 2.5, 2.5, 0.0, 0.0, 0.0]}, "states": [{"charge": 2, "net_spin_μB": 2, "structure_in_HSE06": {"point_group_within_0.04_Å": "m", "in_words": "One S has 3 C at 1.71 to 1.72 Å and 1 Mg at 2.20 Å, and lies on a site of C, which in the perfect crystal has 4 neighbours at a mean 1.53 Å. One Mg lies between the sites, with 3 C at 1.81 to 1.83 Å, 3 C at 1.99 to 2.05 Å, 1 S at 2.20 Å and 3 C at 2.28 to 2.33 Å. A site of C, which in the perfect crystal has 4 neighbours at a mean 1.53 Å, is empty, with 1 S at 1.42 Å and 3 C at 1.80 to 1.94 Å from its middle. The host's other largest moves are C by 0.42 Å and C by 0.42 Å. The largest moments, in μB, are 0.44 on C, 0.44 on C and 0.12 on Mg.", "nearest_atoms_Å": ["S -0.70 0.70 -0.70", "Mg 0.60 -0.56 0.56", "C 0.17 1.73 -1.73", "C -1.74 -0.23 -1.71", "C -1.74 1.71 0.23", "C -1.01 -1.14 1.14", "C 1.19 1.04 1.24", "C 1.19 -1.24 -1.04", "C 1.92 -0.09 1.97", "C 1.92 -1.97 0.09", "C 0.03 -1.95 1.95", "C 2.78 -1.01 1.01", "C 0.97 -2.82 1.01", "C 0.97 -1.01 2.82"]}, "Bader_charges_and_volumes_in_HSE06": "S +0.29 e and 10.4 Å³; Mg +1.64 e and 3.5 Å³", "elastic_dipole_eV": {"HSE06": [46.9, 49.3, 49.3, 8.3, -9.4, 9.4], "DD-r²SCAN": [47.5, 49.6, 49.6, 8.7, -9.8, 9.8], "r²SCAN": [46.2, 48.8, 48.8, 8.5, -9.5, 9.5]}, "relaxation_volume_Å3": {"HSE06": 16.5, "DD-r²SCAN": 16.6, "r²SCAN": 17.0}, "relaxation_volume_with_the_Fermi_level_at_the_conduction_band_Å3": {"HSE06": 18.2, "DD-r²SCAN": 18.4, "r²SCAN": 18.7}, "slopes_of_the_formation_energy": {"meV_per_%_of_biaxial_strain": {"(0 0 1), (0 1 0)": {"HSE06": -843, "DD-r²SCAN": -861, "r²SCAN": -845}, "(1 0 0)": {"HSE06": -872, "DD-r²SCAN": -886, "r²SCAN": -877}}, "meV_per_%_of_strain_under_uniaxial_stress": {"[1 1 0], [1 0 -1]": {"HSE06": -513, "DD-r²SCAN": -525, "r²SCAN": -514}, "[1 -1 0], [1 0 1]": {"HSE06": -322, "DD-r²SCAN": -327, "r²SCAN": -320}, "[0 1 1]": {"HSE06": -516, "DD-r²SCAN": -526, "r²SCAN": -518}, "[0 1 -1]": {"HSE06": -348, "DD-r²SCAN": -351, "r²SCAN": -347}}}}, {"charge": 1, "net_spin_μB": 1, "structure_in_HSE06": {"point_group_within_0.04_Å": "3m", "in_words": "One Mg lies between the sites, with 6 C at 1.81 to 1.94 Å, 1 S at 2.16 Å and 3 C at 2.23 Å. One S has 3 C at 1.75 Å and 1 Mg at 2.16 Å, and lies 0.27 Å from a site of C, which in the perfect crystal has 4 neighbours at a mean 1.53 Å. A site of C, which in the perfect crystal has 4 neighbours at a mean 1.53 Å, is empty, with 1 S at 1.27 Å and 3 C at 1.83 Å from its middle. The host's other largest moves are C by 0.32 Å, C by 0.32 Å and C by 0.32 Å. The largest moments, in μB, are 0.15 on C, 0.15 on C, 0.15 on C and 0.10 on S.", "nearest_atoms_Å": ["Mg -0.59 0.59 -0.59", "S 0.66 -0.66 0.66", "C 1.75 -1.75 -0.16", "C -0.16 -1.75 1.75", "C 1.75 0.16 1.75", "C -1.08 -1.08 -1.08", "C 1.08 1.08 -1.08", "C -1.08 1.08 1.08", "C -1.89 1.89 0.00", "C 0.00 1.89 -1.89", "C -1.89 0.00 -1.89", "C -2.75 0.94 -0.94", "C -0.94 2.75 -0.94", "C -0.94 0.94 -2.75"]}, "Bader_charges_and_volumes_in_HSE06": "Mg +1.64 e and 3.3 Å³; S +0.41 e and 9.9 Å³", "elastic_dipole_eV": {"HSE06": [44.8, 44.8, 44.8, 14.0, -14.0, 14.0], "DD-r²SCAN": [45.1, 45.1, 45.1, 14.3, -14.3, 14.3], "r²SCAN": [44.5, 44.5, 44.5, 13.8, -13.8, 13.8]}, "relaxation_volume_Å3": {"HSE06": 15.2, "DD-r²SCAN": 15.4, "r²SCAN": 15.8}, "relaxation_volume_with_the_Fermi_level_at_the_conduction_band_Å3": {"HSE06": 16.1, "DD-r²SCAN": 16.2, "r²SCAN": 16.6}, "slopes_of_the_formation_energy": {"meV_per_%_of_biaxial_strain": {"(0 0 1), (0 1 0), (1 0 0)": {"HSE06": -787, "DD-r²SCAN": -803, "r²SCAN": -795}}, "meV_per_%_of_strain_under_uniaxial_stress": {"[1 1 0], [1 0 -1], [0 1 1]": {"HSE06": -531, "DD-r²SCAN": -542, "r²SCAN": -532}, "[1 -1 0], [1 0 1], [0 1 -1]": {"HSE06": -248, "DD-r²SCAN": -253, "r²SCAN": -253}}}}, {"charge": 0, "net_spin_μB": 0, "structure_in_HSE06": {"point_group_within_0.04_Å": "3m", "in_words": "One S has 3 C at 1.73 Å and 1 Mg at 2.15 Å, and lies 0.19 Å from a site of C, which in the perfect crystal has 4 neighbours at a mean 1.53 Å. One Mg lies between the sites, with 3 C at 1.79 Å, 3 C at 2.00 Å, 1 S at 2.15 Å and 3 C at 2.29 Å. A site of C, which in the perfect crystal has 4 neighbours at a mean 1.53 Å, is empty, with 1 S at 1.35 Å and 3 C at 1.85 Å from its middle. The host's other largest moves are C by 0.33 Å, C by 0.33 Å and C by 0.33 Å.", "nearest_atoms_Å": ["Mg -0.57 0.57 0.57", "S 0.67 -0.67 -0.67", "C -0.18 -1.73 -1.73", "C 1.73 0.18 -1.73", "C 1.73 -1.73 0.18", "C -1.14 -1.03 1.14", "C 1.03 1.14 1.14", "C -1.14 1.14 -1.03", "C -1.93 1.93 0.03", "C -1.93 0.03 1.93", "C -0.03 1.93 1.93", "C -0.98 2.78 0.98", "C -0.98 0.98 2.78", "C -2.78 0.98 0.98"]}, "Bader_charges_and_volumes_in_HSE06": "S +0.43 e and 9.9 Å³; Mg +1.63 e and 3.4 Å³", "elastic_dipole_eV": {"HSE06": [47.0, 47.0, 47.0, -11.6, 11.6, 11.6], "DD-r²SCAN": [47.4, 47.4, 47.4, -11.9, 11.9, 11.9], "r²SCAN": [46.3, 46.3, 46.3, -11.7, 11.7, 11.7]}, "relaxation_volume_Å3": {"HSE06": 16.0, "DD-r²SCAN": 16.1, "r²SCAN": 16.4}, "slopes_of_the_formation_energy": {"meV_per_%_of_biaxial_strain": {"(0 0 1), (0 1 0), (1 0 0)": {"HSE06": -827, "DD-r²SCAN": -843, "r²SCAN": -826}}, "meV_per_%_of_strain_under_uniaxial_stress": {"[1 1 0], [1 0 1], [0 1 -1]": {"HSE06": -527, "DD-r²SCAN": -538, "r²SCAN": -526}, "[1 -1 0], [1 0 -1], [0 1 1]": {"HSE06": -292, "DD-r²SCAN": -296, "r²SCAN": -289}}}}], "levels": [{"transition": "(+2/+1)", "notes": ["In r²SCAN it lies outside the gap."], "above_the_valence_band_eV": {"HSE06": 0.26, "DD-r²SCAN": 0.46, "r²SCAN": -0.26}, "growth_of_its_distance_from_the_valence_band_meV_per_GPa": {"HSE06": -8, "DD-r²SCAN": -8, "r²SCAN": -8}, "growth_of_its_distance_from_the_conduction_band_meV_per_GPa": {"HSE06": 13, "DD-r²SCAN": 13, "r²SCAN": 13}}, {"transition": "(+1/0)", "above_the_valence_band_eV": {"HSE06": 1.04, "DD-r²SCAN": 1.2, "r²SCAN": 0.7}, "growth_of_its_distance_from_the_valence_band_meV_per_GPa": {"HSE06": 5, "DD-r²SCAN": 5, "r²SCAN": 4}, "growth_of_its_distance_from_the_conduction_band_meV_per_GPa": {"HSE06": 1, "DD-r²SCAN": 1, "r²SCAN": 1}}], "agreement_of_the_methods": "Each of the defect's volumes and slopes has 3 methods. Of the 20 that aren't close to zero, they agree on every sign, and their range is a median 2% of the largest size. They agree on the order of the charges' volumes.", "series_in_HSE06": {"hydrostatic_pressure": {"volume_change_%": [-1.5, 0.0, 1.5], "pressure_GPa": [7.27, 0.0, -6.85], "band_gap_eV": [5.365, 5.327, 5.29], "charge_+2": {"change_in_formation_energy_meV": [732, 0, -720], "the_same_at_the_conduction_band_meV": [808, 0, -794], "mean_distance_from_S_to_its_3_nearest_C_Å": [1.709, 1.715, 1.722], "mean_distance_from_Mg_to_its_5_nearest_C_Å": [1.881, 1.892, 1.903]}, "charge_+1": {"change_in_formation_energy_meV": [677, 0, -665], "the_same_at_the_conduction_band_meV": [715, 0, -702], "mean_distance_from_Mg_to_its_6_nearest_C_Å": [1.863, 1.874, 1.886], "mean_distance_from_S_to_its_3_nearest_C_Å": [1.738, 1.745, 1.752]}, "charge_0": {"change_in_formation_energy_meV": [711, 0, -699], "mean_distance_from_S_to_its_3_nearest_C_Å": [1.719, 1.726, 1.733], "mean_distance_from_Mg_to_its_6_nearest_C_Å": [1.883, 1.894, 1.906]}, "(+2/+1)_above_the_valence_band_eV": [0.2, 0.256, 0.31], "(+1/0)_above_the_valence_band_eV": [1.078, 1.044, 1.01]}, "biaxial_strain_on_(0 0 1)_unless_another_is_named": {"strain_%": [-2.0, -1.0, 0.0, 1.0, 2.0], "stress_GPa": [-26.75, -12.89, 0.0, 11.97, 23.08], "volume_change_per_unit_strain": 1.76, "band_gap_eV": [5.068, 5.2, 5.327, 4.951, 4.59], "rise_of_the_valence_top_beyond_its_mean_slope_meV": [146, 69, 0, 130, 254], "what_spin–orbit_coupling_would_add_to_that_rise_meV": [0, 0, 0, -5, -5], "charge_+2": {"plane": ["(0 0 1)", "(0 0 1)", null, "(1 0 0)", "(1 0 0)"], "change_in_formation_energy_meV": [1948, 974, 0, -618, -1256], "the_same_at_the_conduction_band_meV": [1430, 720, 0, -1370, -2730], "mean_distance_from_S_to_its_3_nearest_C_Å": [1.699, 1.707, 1.715, 1.722, 1.729], "mean_distance_from_Mg_to_its_5_nearest_C_Å": [1.864, 1.878, 1.892, 1.903, 1.914]}, "charge_+1": {"change_in_formation_energy_meV": [1712, 853, 0, -666, -1377], "the_same_at_the_conduction_band_meV": [1453, 726, 0, -1042, -2114], "mean_distance_from_Mg_to_its_6_nearest_C_Å": [1.851, 1.862, 1.874, 1.891, 1.918], "mean_distance_from_S_to_its_3_nearest_C_Å": [1.727, 1.736, 1.745, 1.75, 1.746]}, "charge_0": {"change_in_formation_energy_meV": [1663, 829, 0, -825, -1647], "mean_distance_from_S_to_its_3_nearest_C_Å": [1.71, 1.718, 1.726, 1.734, 1.742], "mean_distance_from_Mg_to_its_6_nearest_C_Å": [1.869, 1.881, 1.894, 1.908, 1.923]}, "(+2/+1)_above_the_valence_band_eV": [0.019, 0.134, 0.256, 0.207, 0.135], "(+1/0)_above_the_valence_band_eV": [0.995, 1.02, 1.044, 0.885, 0.773]}, "uniaxial_stress_along_[1 1 0]_unless_another_is_named": {"strain_%": [-1.0, 0.0, 1.0], "stress_GPa": [-12.67, 0.0, 11.93], "volume_change_per_unit_strain": 0.87, "band_gap_eV": [5.246, 5.327, 5.129], "rise_of_the_valence_top_beyond_its_mean_slope_meV": [52, 0, 63], "what_spin–orbit_coupling_would_add_to_that_rise_meV": [-4, 0, -4], "charge_+2": {"direction": ["[1 -1 0]", null, "[0 1 1]"], "change_in_formation_energy_meV": [419, 0, -397], "the_same_at_the_conduction_band_meV": [257, 0, -793], "mean_distance_from_S_to_its_3_nearest_C_Å": [1.714, 1.715, 1.721], "mean_distance_from_Mg_to_its_5_nearest_C_Å": [1.884, 1.892, 1.898]}, "charge_+1": {"direction": ["[1 -1 0]", null, "[1 1 0]"], "change_in_formation_energy_meV": [293, 0, -470], "the_same_at_the_conduction_band_meV": [212, 0, -668], "mean_distance_from_Mg_to_its_6_nearest_C_Å": [1.869, 1.874, 1.881], "mean_distance_from_S_to_its_3_nearest_C_Å": [1.742, 1.745, 1.751]}, "charge_0": {"direction": ["[1 -1 0]", null, "[1 1 0]"], "change_in_formation_energy_meV": [290, 0, -530], "mean_distance_from_S_to_its_3_nearest_C_Å": [1.723, 1.726, 1.732], "mean_distance_from_Mg_to_its_6_nearest_C_Å": [1.888, 1.894, 1.901]}, "(+2/+1)_above_the_valence_band_eV": [0.13, 0.256, 0.182], "(+1/0)_above_the_valence_band_eV": [1.041, 1.044, 0.984]}}, "run_times": ["r²SCAN relaxation and search for lower states of the perfect supercell, in the DFT code (256 atoms): 114 s on 8 vCPUs (AMD EPYC).", "r²SCAN relaxation, in the DFT code, 6 runs (256 atoms): 67 to 382 s each on 8 vCPUs (AMD EPYC 9755).", "HSE06 relaxation and search for lower states of the perfect supercell, in the DFT code (256 atoms): 571 s on 8 vCPUs (AMD EPYC).", "HSE06 relaxation, in the DFT code, 2 runs (256 atoms): 15 s each on one H100.", "HSE06 relaxation and search for lower states, in the DFT code, 3 runs (256 atoms): 25 to 39 s each on one H100.", "HSE06 relaxations and searches for lower states under strain of the perfect supercell, in the DFT code, 4 runs (256 atoms): 35 to 60 s each on one H200.", "HSE06 relaxations and searches for lower states under strain of the perfect supercell, in the DFT code, 2 runs (256 atoms): 37 to 60 s each on one H100.", "HSE06 relaxations and searches for lower states under strain, in the DFT code, 3 runs (256 atoms): 139 to 166 s each on one H100.", "DD-r²SCAN relaxation and search for lower states of the perfect supercell, in the DFT code (256 atoms): 37 s on one H200.", "DD-r²SCAN relaxation and search for lower states, in the DFT code, 3 runs (256 atoms): 33 to 46 s each on one H100.", "r²SCAN relaxation and search for lower states, in the DFT code, 3 runs (256 atoms): 141 to 389 s each on 8 vCPUs (AMD EPYC 9755)."]}